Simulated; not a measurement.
{"series": "Interstitials diffusing along the (111) twin boundary of HfO2 (monoclinic)", "what_changes": "the moving element or its charge", "about": "These values are gathered from the members' own records, and the series may have further members that aren't given here. A pair of members is compared in the methods that have both. The methods disagree on it if two put it in opposite orders, each by more than any stated margin, and it's otherwise too close to tell if one is within that margin. Signs are counted likewise. A percentage is null where the mean size is within the margin. Agreement between methods doesn't show that they're right.", "quantities": [{"quantity": "migration barrier in the easiest direction, in eV", "methods_and_checks": ["r²SCAN forms and saddles in the DFT code, from a learned potential's search, with the other methods as single points on those structures, scaled to their own lattices. They're at 0 K, with one defect in a small periodic cell. Each migration barrier counts from the lowest state in its own cell, so a boundary that binds the mover can have a higher one than the crystal and still carry more. A migration barrier leaves out the cost of forming the defect. A charged cell has no correction for its images. No antisites were sought. DD-PBE0 is a dielectric-dependent hybrid, whose share of exact exchange, 0.22, is one over r²SCAN's electronic permittivity of the host. This sort missed its lab check, of migration barriers in oxides. The mean error of r²SCAN was 2.69 eV for 6 measured activation energies, none in HfO₂ (75% of their size, with all of ours too low). Differences between movers in one oxide were off by 2.33 eV, or 166% of their measured size. A measured one can include the cost of forming the defect, which a migration barrier doesn't."], "members": [{"member": "H as an interstitial, at charge +1", "note": "For H as an interstitial, at the boundary: the two grains differ in potential, which draws its charge to one side, and which a real boundary's space charge would partly screen.", "r²SCAN": 1.18, "HSE06": 1.2, "DD-PBE0": 1.19, "PBEsol": 1.17}, {"member": "the O interstitial, at charge -2", "note": "For the O interstitial, at the boundary: the two grains differ in potential, which draws its charge to one side, and which a real boundary's space charge would partly screen.", "r²SCAN": 1.74, "HSE06": 1.8, "DD-PBE0": 1.78, "PBEsol": 1.69}], "agreement": {"margin": 0.05, "all methods": {"on_each_member's_sign": {"agree": 2, "disagree": 0}, "on_each_pair's_order": {"agree": 1, "disagree": 0}}, "HSE06 against r²SCAN": {"on_each_member's_sign": {"agree": 2, "disagree": 0}, "on_each_pair's_order": {"agree": 1, "disagree": 0}, "mean_difference": 0.04, "mean_absolute_difference_as_percent_of_the_mean_size": 2.7, "mean_absolute_difference_in_changes_between_members_as_percent_of_their_mean_size": 7.1}, "DD-PBE0 against r²SCAN": {"on_each_member's_sign": {"agree": 2, "disagree": 0}, "on_each_pair's_order": {"agree": 1, "disagree": 0}, "mean_difference": 0.025, "mean_absolute_difference_as_percent_of_the_mean_size": 1.7, "mean_absolute_difference_in_changes_between_members_as_percent_of_their_mean_size": 5.4}, "PBEsol against r²SCAN": {"on_each_member's_sign": {"agree": 2, "disagree": 0}, "on_each_pair's_order": {"agree": 1, "disagree": 0}, "mean_difference": -0.03, "mean_absolute_difference_as_percent_of_the_mean_size": 2.1, "mean_absolute_difference_in_changes_between_members_as_percent_of_their_mean_size": 7.1}}}, {"quantity": "migration barrier in the easiest direction less the perfect crystal's, in eV", "methods_and_checks": ["r²SCAN forms and saddles in the DFT code, from a learned potential's search, with the other methods as single points on those structures, scaled to their own lattices. They're at 0 K, with one defect in a small periodic cell. Each migration barrier counts from the lowest state in its own cell, so a boundary that binds the mover can have a higher one than the crystal and still carry more. A migration barrier leaves out the cost of forming the defect. A charged cell has no correction for its images. No antisites were sought. DD-PBE0 is a dielectric-dependent hybrid, whose share of exact exchange, 0.22, is one over r²SCAN's electronic permittivity of the host. This sort missed its lab check, of migration barriers in oxides. The mean error of r²SCAN was 2.69 eV for 6 measured activation energies, none in HfO₂ (75% of their size, with all of ours too low). Differences between movers in one oxide were off by 2.33 eV, or 166% of their measured size. A measured one can include the cost of forming the defect, which a migration barrier doesn't."], "members": [{"member": "H as an interstitial, at charge +1", "note": "For H as an interstitial, at the boundary: the two grains differ in potential, which draws its charge to one side, and which a real boundary's space charge would partly screen.", "r²SCAN": 0.65, "HSE06": 0.67, "DD-PBE0": 0.66, "PBEsol": 0.66}, {"member": "the O interstitial, at charge -2", "note": "For the O interstitial, at the boundary: the two grains differ in potential, which draws its charge to one side, and which a real boundary's space charge would partly screen.", "r²SCAN": 1.51, "HSE06": 1.56, "DD-PBE0": 1.54, "PBEsol": 1.47}], "agreement": {"margin": 0.05, "all methods": {"on_each_member's_sign": {"agree": 2, "disagree": 0}, "on_each_pair's_order": {"agree": 1, "disagree": 0}}, "HSE06 against r²SCAN": {"on_each_member's_sign": {"agree": 2, "disagree": 0}, "on_each_pair's_order": {"agree": 1, "disagree": 0}, "mean_difference": 0.035, "mean_absolute_difference_as_percent_of_the_mean_size": 3.2, "mean_absolute_difference_in_changes_between_members_as_percent_of_their_mean_size": 3.5}, "DD-PBE0 against r²SCAN": {"on_each_member's_sign": {"agree": 2, "disagree": 0}, "on_each_pair's_order": {"agree": 1, "disagree": 0}, "mean_difference": 0.02, "mean_absolute_difference_as_percent_of_the_mean_size": 1.9, "mean_absolute_difference_in_changes_between_members_as_percent_of_their_mean_size": 2.3}, "PBEsol against r²SCAN": {"on_each_member's_sign": {"agree": 2, "disagree": 0}, "on_each_pair's_order": {"agree": 1, "disagree": 0}, "mean_difference": -0.015, "mean_absolute_difference_as_percent_of_the_mean_size": 2.3, "mean_absolute_difference_in_changes_between_members_as_percent_of_their_mean_size": 5.8}}}]}